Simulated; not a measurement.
{"title": "Ordered monolayers of R–COOH (R = benzyl) on bare Ir(111)", "method": "Plane-wave PAW DFT in VASP 6.6.1, at 0 K with no vibrations. rev-vdW-DF2 relaxed the structures, and r²SCAN+rVV10, optB88-vdW and BEEF-vdW are single points on those. The three vdW-DFs use VASP's recommended PAW datasets at 500 eV, and r²SCAN+rVV10 harder ones at 600 eV. The single points have real-space projectors, a dipole correction and on a metal a finer mesh of k-points than the relaxations. Smearing is Gaussian, of 0.15 eV on a metal and otherwise 0.03, and energies are extrapolated to none. At each density, rigid molecules with extended chains were packed from random starts, the learned potential PET-MAD-S with D3 relaxed and varied the best of those, and DFT relaxed the lowest few. The free molecule is the lowest of up to four conformers, with its chain extended. A further search started with a ring lying flat on the face, and kept only layers whose every molecule is bound to it.", "known_errors": "This kind of calculation missed our marks against measured monolayers, each of which was compared at its measured density, or else at the one with the lowest energy per molecule. For 33 layers the change of work function was off by 0.5 to 0.6 eV (69 to 87%, by the functional), mostly too negative, which is about as poor as guessing one value. Only 8 of those were measured from a clean face, and there rev-vdW-DF2 was off by 0.4 eV (56%). The tilts of 22 were off by 23° (109%), mostly too large. The thicknesses of 13 were off by 18%, and the densities of 18 by 19%, both mostly too small. The energies are unchecked. A second, harder search of 55 random layers found a packing over 0.1 eV lower for 3 of them, by up to 0.3 eV (16%). It moved their changes of work function, which depend strongly on the packing, by about 0.14 eV (12%) on average, and by up to 1.6 eV. Finer k-points moved 16 layers' energies by at most 0.02 eV (0.3% on average). The layer is a perfect crystal with at most three molecules in its cell, on a flat face. So small a cell can space the heads unevenly, which overstates a layer's crowding. A real layer has disordered chains, domains and pinholes, and may rebuild the face, as thiolates do on Cu, Ag and Au by binding adatoms. The search started from the stated form of the head, with acidic protons free to move, so another form may be lower. No barrier to forming the layer, or to its falling apart, was calculated. The energies leave out the entropy that a gas loses on binding, and any solvent, so they don't by themselves say which density forms. ", "face": {"name": "bare Ir(111)", "made": "The slab was cut from the bulk crystal, with 4 atomic layers. The lowest 2 are held at the bulk's places. It keeps the lattice constants of r²SCAN+rVV10, and was relaxed again in each layer's own cell."}, "molecule": {"formula": "C₈H₈O₂", "smiles": "OC(=O)Cc1ccccc1", "R": "benzyl"}, "equation": "R–COOH → RCOO* + ½ H₂", "notation": "* marks what is on the face, and a negative energy is downhill from the clean face and the gas. A tilt is from the face's normal, and the thickness runs from the clean face's highest atom to each molecule's highest, both other than H, and is averaged over the cell's molecules. The change of work function is that of the vacuum level over the face, against that under the slab.", "layers": [{"molecules_per_nm²": 5.24, "area_per_molecule_Å²": 19.1, "molecules_in_the_cell": 2, "k_points": "6×8", "energy_of_the_equation_per_molecule_eV": {"r²SCAN+rVV10": -1.22, "optB88-vdW": -1.19}, "energy_per_area_in_rev-vdW-DF2_eV_per_nm²": -5.0, "change_of_work_function_eV": {"rev-vdW-DF2": -2.11, "r²SCAN+rVV10": -2.1, "optB88-vdW": -2.05, "BEEF-vdW": -1.94}, "work_function_of_the_clean_slab_eV": {"rev-vdW-DF2": 5.79, "r²SCAN+rVV10": 5.65, "optB88-vdW": 5.77, "BEEF-vdW": 5.72}, "tilt_of_each_tail_degrees": [40, 35], "thickness_Å": 7.6, "each_molecule's_bonds_to_the_face_Å": ["O–Ir 2.10, O–Ir 2.12", "O–Ir 2.09, O–Ir 2.14"], "packings_relaxed_with_the_potential": 80, "DFT's_other_packings_above_it_eV_per_molecule": [0.03, 0.03]}, {"molecules_per_nm²": 4.49, "area_per_molecule_Å²": 22.3, "molecules_in_the_cell": 2, "k_points": "7×7", "energy_of_the_equation_per_molecule_eV": {"r²SCAN+rVV10": -1.37, "optB88-vdW": -1.34}, "energy_per_area_in_rev-vdW-DF2_eV_per_nm²": -5.0, "change_of_work_function_eV": {"rev-vdW-DF2": -1.94, "r²SCAN+rVV10": -1.93, "optB88-vdW": -1.89, "BEEF-vdW": -1.76}, "work_function_of_the_clean_slab_eV": {"rev-vdW-DF2": 5.79, "r²SCAN+rVV10": 5.64, "optB88-vdW": 5.78, "BEEF-vdW": 5.72}, "tilt_of_each_tail_degrees": [71, 46], "thickness_Å": 7.0, "each_molecule's_bonds_to_the_face_Å": ["O–Ir 2.08, O–Ir 2.13", "O–Ir 2.08, O–Ir 2.14"], "packings_relaxed_with_the_potential": 80, "DFT's_other_packings_above_it_eV_per_molecule": [0.03, 0.11]}, {"molecules_per_nm²": 3.93, "area_per_molecule_Å²": 25.5, "molecules_in_the_cell": 2, "k_points": "4×9", "energy_of_the_equation_per_molecule_eV": {"r²SCAN+rVV10": -1.61, "optB88-vdW": -1.55}, "energy_per_area_in_rev-vdW-DF2_eV_per_nm²": -5.3, "change_of_work_function_eV": {"rev-vdW-DF2": -1.82, "r²SCAN+rVV10": -1.81, "optB88-vdW": -1.77, "BEEF-vdW": -1.66}, "work_function_of_the_clean_slab_eV": {"rev-vdW-DF2": 5.79, "r²SCAN+rVV10": 5.64, "optB88-vdW": 5.77, "BEEF-vdW": 5.71}, "tilt_of_each_tail_degrees": [57, 57], "thickness_Å": 7.0, "each_molecule's_bonds_to_the_face_Å": ["O–Ir 2.09, O–Ir 2.10", "O–Ir 2.09, O–Ir 2.10"], "packings_relaxed_with_the_potential": 80, "DFT's_other_packings_above_it_eV_per_molecule": [0.04, 0.1]}], "between_the_densities": {"molecules_per_nm²_with_the_lowest_energy_per_molecule": {"rev-vdW-DF2": 3.93, "r²SCAN+rVV10": 3.93, "optB88-vdW": 3.93, "BEEF-vdW": 3.93}, "one_density_is_within_0.05_eV_of_the_lowest_in_every_method": true, "energy_of_each_added_molecule_eV": {"from 3.93 to 4.49 per nm²": {"rev-vdW-DF2": 0.5, "r²SCAN+rVV10": 0.3, "optB88-vdW": 0.1, "BEEF-vdW": 1.8}, "from 4.49 to 5.24 per nm²": {"rev-vdW-DF2": 0.0, "r²SCAN+rVV10": -0.3, "optB88-vdW": -0.3, "BEEF-vdW": 0.8}}, "note": "An added molecule's energy is a small difference between two layers, which magnifies their errors several times."}, "structure_of_one_layer": {"molecules_per_nm²": 3.93, "cell_Å": [[-10.844, 0.0, 0.0], [0.0, -4.695, 0.0], [0.0, 0.0, 36.0]], "atoms_Å": ["Ir -2.71 -3.13 1.00 held", "Ir -1.36 -3.91 3.21 held", "Ir 0.02 -4.70 5.43", "Ir -9.53 -0.79 7.66", "Ir 0.00 -3.13 1.00 held", "Ir -9.49 -3.91 3.21 held", "Ir -8.13 -4.69 5.48", "Ir -6.74 -0.76 7.64", "Ir -1.36 -0.78 1.00 held", "Ir 0.00 -1.57 3.21 held", "Ir -9.48 -2.35 5.43", "Ir -8.17 -3.11 7.64", "Ir -8.13 -3.13 1.00 held", "Ir -6.78 -3.91 3.21 held", "Ir -5.43 -4.70 5.43", "Ir -4.01 -0.79 7.58", "Ir -9.49 -0.78 1.00 held", "Ir -8.13 -1.57 3.21 held", "Ir -6.78 -2.34 5.48", "Ir -5.38 -3.14 7.65", "Ir -5.42 -3.13 1.00 held", "Ir -4.07 -3.91 3.21 held", "Ir -2.71 -4.69 5.40", "Ir -1.37 -0.79 7.61", "Ir -6.78 -0.78 1.00 held", "Ir -5.42 -1.57 3.21 held", "Ir -4.08 -2.36 5.43", "Ir -2.70 -3.14 7.61", "Ir -4.07 -0.78 1.00 held", "Ir -2.71 -1.57 3.21 held", "Ir -1.35 -2.35 5.40", "Ir -0.06 -3.14 7.58", "O -6.59 -5.30 9.72", "C -6.02 -4.32 10.31", "O -5.46 -3.33 9.75", "C -6.03 -4.41 11.82", "C -5.30 -3.36 12.61", "C -5.86 -2.90 13.81", "C -5.19 -1.96 14.61", "C -3.94 -1.47 14.21", "C -3.38 -1.93 13.01", "C -4.05 -2.86 12.22", "H -5.61 -5.41 12.06", "H -7.09 -4.45 12.12", "H -6.83 -3.28 14.13", "H -5.64 -1.62 15.54", "H -3.42 -0.73 14.81", "H -2.41 -1.55 12.70", "H -3.59 -3.20 11.28", "O -9.45 -0.98 9.75", "C -8.89 -1.97 10.31", "O -8.32 -2.95 9.72", "C -8.88 -2.07 11.82", "C -9.61 -1.01 12.61", "C -10.86 -0.52 12.22", "C -11.53 0.42 13.01", "C -10.97 0.88 14.20", "C -9.72 0.39 14.60", "C -9.05 -0.55 13.81", "H -7.82 -2.11 12.12", "H -9.30 -3.07 12.06", "H -11.32 -0.86 11.28", "H -12.50 0.80 12.69", "H -11.49 1.62 14.81", "H -9.27 0.74 15.53", "H -8.08 -0.93 14.13"]}, "run_times": ["rev-vdW-DF2 relaxation of a molecule in VASP, with the learned potential PET-MAD-S choosing the steps, 2 runs (18 atoms): 328 to 359 s each on 32 vCPUs (AMD EPYC).", "single points of a molecule in VASP, in rev-vdW-DF2, optB88-vdW, BEEF-vdW (18 atoms): 261 s on 32 vCPUs (Intel Xeon).", "single points of a molecule in VASP, in r²SCAN+rVV10 (18 atoms): 386 s on 32 vCPUs (AMD EPYC).", "rev-vdW-DF2 relaxation of a molecule in VASP, with the learned potential PET-MAD-S choosing the steps (2 atoms): 160 s on 8 vCPUs (AMD EPYC).", "single points of a molecule in VASP, in rev-vdW-DF2, optB88-vdW, BEEF-vdW (2 atoms): 206 s on 8 vCPUs (AMD EPYC).", "single points of a molecule in VASP, in r²SCAN+rVV10 (2 atoms): 183 s on 8 vCPUs (AMD EPYC).", "search over packings with the learned potential PET-MAD-S and D3, 6 runs (58 to 66 atoms): 265 to 796 s each on 32 vCPUs (AMD EPYC, Intel Xeon).", "rev-vdW-DF2 relaxation in VASP, with the learned potential PET-MAD-S choosing the steps, 9 runs (58 to 66 atoms): 738 to 2,419 s each on 32 vCPUs (AMD EPYC, Intel Xeon).", "rev-vdW-DF2 relaxation in VASP, with the learned potential PET-MAD-S choosing the steps, 10 runs (24 to 32 atoms): 633 to 1,856 s each on 16 vCPUs (AMD EPYC, Intel Xeon).", "single points in VASP, in rev-vdW-DF2, optB88-vdW, BEEF-vdW, 7 runs (58 to 66 atoms): 2,088 to 3,353 s each on 32 vCPUs (AMD EPYC).", "single points in VASP, in rev-vdW-DF2, optB88-vdW, BEEF-vdW, 7 runs (24 to 32 atoms): 1,682 to 2,884 s each on 16 vCPUs (AMD EPYC).", "single points in VASP, in r²SCAN+rVV10, 6 runs (24 to 66 atoms): 3,599 to 10,253 s each on 32 vCPUs (AMD EPYC, Intel Xeon).", "single points in VASP, in rev-vdW-DF2, with spin, 3 runs (58 to 66 atoms): 660 to 1,480 s each on 32 vCPUs (AMD EPYC, Intel Xeon)."]}